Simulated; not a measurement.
{"formula": "AuGa8", "space_group": "I4/mmm", "property": "plasma frequency and Fermi velocity", "method": {"name": "r²SCAN", "program": "The DFT code and BoltzTraP2 26.3.1", "known_error": "In our tests on 28 metals, its plasma frequencies missed the measured ones by 13% in the median and were mostly too high, most of all in the magnets Fe and FeSn, at 1.7 and 2.6 times the measured."}, "notes": ["BoltzTraP2 interpolated the bands from 2112 irreducible k-points. The sums over the Fermi surface are at 300 K, without spin–orbit coupling. The plasma frequency is Drude's, unscreened. All electrons are taken to have one mean free path λ, which isn't calculated. Correlations that make electrons heavier are left out."], "values": {"plasma_frequency_eV": 9.37, "rms_fermi_velocity_1e5_m_per_s": 12.9, "resistivity_times_mean_free_path_1e-16_ohm_m2": 7.62, "lowest_plasma_frequency_eV": 9.32, "highest_plasma_frequency_eV": 9.48, "resistivity_times_mean_free_path_along_best_axis_1e-16_ohm_m2": 7.48, "resistivity_times_mean_free_path_along_worst_axis_1e-16_ohm_m2": 7.7}, "structure": {"cell": {"a": 8.646, "c": 4.246}, "sites": [["Au", "2a", 0, 0, 0], ["Ga", "8h", 0.3364, 0.3364, 0], ["Ga", "8i", 0.3311, 0, 0]], "relaxed_in": "r²SCAN", "starting_structure": "a guess, made by putting other elements into a known structure and scaling its cell"}, "ground_state": {"method": "r²SCAN", "program": "dft", "energy_above_hull_meV_per_atom": 171, "magnetic_order": "none"}, "notes_on_the_results": {"notes": ["The plasma frequency is 9.32 eV in the ab plane and 9.48 along c, with a root mean square of 9.37. On their own k-mesh, these sums have 0.36 states per eV and atom at the Fermi level.", "The resistivity times λ is 7.70 × 10⁻¹⁶ Ω m² in the ab plane and 7.48 along c, with a harmonic mean of 7.62."]}, "run_times": {"this_property": ["r²SCAN single point with band energies (9 atoms, 320 k-points, bands at 78 k-points): 14 s on 4 vCPUs (AMD EPYC).", "r²SCAN single point with band energies, 9 runs (9 atoms, 320 k-points): from 8 s (bands at 134 k-points) to 23 s (bands at 320 k-points) on 16 vCPUs, summing to 2.5 min.", "BoltzTraP2, band interpolation and Boltzmann transport, 5 runs (9 atoms, 7 bands): from 12 s (78 irreducible k-points) to 52 s (2,112 irreducible k-points) on 4 vCPUs (AMD EPYC), summing to 2.0 min.", "Together these used 48 vCPU-minutes."]}}